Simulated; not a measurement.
{"reaction": "Pt(MeCp)(CH3)3 + HCl → Pt(MeCp)(CH3)2Cl + CH4", "what": "Protolysis in the gas: the Cl of HCl takes the place of CH3 on Pt, and that leaves with its H.", "abbreviations": {"MeCp": "methylcyclopentadienyl, C6H7"}, "about": "One reaction of two uncharged molecules in the gas. The first is a precursor for atomic layer or chemical vapour deposition, a fragment of one or the product of its earlier exchanges, and the other a co-reactant, etchant, by-product or radical that it may meet. Such reactions run where doses overlap, and are only analogues of those on a surface. The reaction was listed by rule, so the same pair may react faster in another way, and its molecules may never have been made. Each is taken as a monomer, though some, such as BH3 and many of Al's, dimerise. Formulas show which atoms are joined, and no multiple bonds.", "method": {"program": "PySCF 2.15.1, in Gaussian basis sets with density fitting. Elements beyond Kr have scalar-relativistic core potentials, and lighter ones no relativity.", "search": "The learned potential OrbMol-v2 searched each molecule's shapes, conformers and spins. It sought the path from random guesses with the bonds half made, and by drawing the free molecules together, and followed each saddle down on both sides. Isomers of one complex are taken to interconvert freely.", "structures": "The lowest few forms of each molecule and the lowest path's saddles were relaxed in ωB97X-D3(BJ), in def2-TZVP with def2-SVP on C and H. So were that path's intermediates, and the reactants' complex and the deepest one where the potential binds them by over 34 kJ/mol, in one whole spin. That functional also gave the harmonic vibrations (by finite differences), the dipoles, the Mayer bond orders and the Hirshfeld charges, whose free atoms are spherical, spin-restricted Hartree–Fock ones.", "energies": "Single points on those structures in def2-TZVPD, with no counterpoise correction. ωB97M-V is the main method, and each molecule has the spin that is lowest in it. Open shells are unrestricted, and so is a singlet saddle, pair's complex or molecule with a partly filled d shell, where ωB97X-D3(BJ) finds that lower. Those states were tested for stability only in that functional, from which the others start. The d⁰ molecules of Cr, Ru and Os were tested too, unless a doubt says otherwise, but are taken as open shells only where all four functionals prefer that by 8 kJ/mol or more, since exact exchange favours it. Other singlet molecules are restricted and untested. r²SCAN has no exact exchange, and usually puts barriers too low. Spin–orbit coupling is left out, but for the levels of free O, OH and halogen atoms, which are from separate first-order PBE0 runs in our DFT code.", "thermal_terms": "Ideal gases at 1 bar, of rigid rotors with unscaled harmonic vibrations, each in one conformer. The entropy of modes under about 100 cm⁻¹ is damped by Grimme's formula. All the methods share these terms.", "rates": "Transition-state theory from the free reactants over each saddle, with Eckart's tunnelling. That is in series with their meeting, as hard spheres 5 Å across, and with the products' parting, by detailed balance with such a meeting (or for a single product, with its falling apart at kT/h). They're forward rates, in the limit of high pressure, with any complex in a steady state. An error of 10 kJ/mol changes one eightfold at 300 °C. The shared entropies' error can be tenfold too, and isn't in the spread."}, "known_errors": ["Against measurements on small molecules, ωB97M-V missed three of our five marks. Its reaction enthalpies are off by 7 kJ/mol on average (8%) in 27 cases with no transition metal, which passed, and by 20 (24%) in 14 with one, which missed. Its 16 rates of abstraction are off threefold on average, which passed. Its 12 other rates are off twentyfold, and their changes between like cases by 106%, which missed. The worst are its only two of transition metals: Ti(NMe2)4 with NH3 is ten million times too slow, for no known reason, and Fe(CO)4 with H2, which changes spin, 20,000 times too fast. Its 20 activation energies are off by 7 kJ/mol (42%), which missed. In that order CCSD(T), which lacks that Ti case, is off by 6%, 16%, elevenfold, eightfold and 21%. Four more cases have no calculated rate. Nearly all the rates are of silanes and germanes, and none is of Mo, W, Ru, Rh or Ir, nor of an exchange between centres, a silylation, an addition to an oxo or a transfer of O.", "In 47 random cases with a rate, most of them small, a separate search from other random starts gave one over ten times higher in 1 (2%), by 300,000 times, and over ten times lower in 2.", "DFT refines only the potential's lowest saddle for a stage, unless that fails. "], "molecules": {"Pt(MeCp)(CH3)3": {"spin": "singlet", "reacting_bonds": ["Pt–C 2.05 Å, order 0.95"], "charges_e": ["Pt +0.49"], "dipole_D": 1.75, "symmetry_number": 1}, "HCl": {"spin": "singlet", "reacting_bonds": ["H–Cl 1.28 Å, order 0.99"], "dipole_D": 1.26, "symmetry_number": 1}, "Pt(MeCp)(CH3)2Cl": {"spin": "singlet", "reacting_bonds": ["Pt–Cl 2.32 Å, order 0.79"], "charges_e": ["Pt +0.49"], "dipole_D": 5.04, "symmetry_number": 1}, "CH4": {"spin": "singlet", "reacting_bonds": ["H–C 1.10 Å, order 1.00"], "dipole_D": 0.0, "symmetry_number": 12}}, "reaction_enthalpy_at_298_K_kJ_mol": {"ωB97M-V": -74.5, "PW6B95-D3(BJ)": -81.3, "PBE0-D3(BJ)": -76.7, "r²SCAN-D4": -80.8, "range": "6.8 kJ/mol, 9% of their mean size", "signs": "agree"}, "of_which_zero_point_kJ_mol": 7.9, "reaction_entropy_at_298_K_J_mol_K": -7.4, "ωB97M-V_reaction_free_energy_at_1_bar_kJ_mol": {"100 °C": -72.0, "200 °C": -71.5, "300 °C": -70.9, "400 °C": -70.3}, "paths": [{"whole_spin": "singlet", "tries": 192, "path": "The lowest found. A lower one may exist.", "stages": [{"saddle_between": "the reactants' complex and an intermediate that of the reacting bonds has only the old Pt–C and the new H–C, by descents on the potential, whose saddle is like this one", "imaginary_mode_cm-1": "590i", "enthalpy_over_the_free_reactants_at_298_K_kJ_mol": {"ωB97M-V": 105.5, "PW6B95-D3(BJ)": 101.3, "PBE0-D3(BJ)": 95.1, "r²SCAN-D4": 90.7, "range": "14.8 kJ/mol, 15% of their mean size", "signs": "agree"}, "of_which_zero_point_kJ_mol": 4.3, "entropy_at_298_K_J_mol_K": -158.7, "parting": ["Pt–C 2.28 Å, order 0.54", "H–Cl 1.88 Å, order 0.34"], "forming": ["Pt–Cl 3.35 Å, order 0.16", "H–C 1.29 Å, order 0.51"], "other_bonds_between_the_two": ["Pt–H 1.92 Å, order 0.16"], "charge_on_the_first_reactants_atoms_e": 0.46, "structure_Å": "Pt 0.00 0.00 0.00; C 0.11 -0.51 -1.99; H 0.25 -1.60 -2.07; H -0.83 -0.23 -2.50; H 0.95 -0.01 -2.49; C 2.24 -0.38 -0.05; H 2.04 -1.43 -0.32; H 2.99 -0.42 0.76; H 2.66 0.18 -0.89; C 0.24 1.91 -0.74; H 0.34 2.56 0.14; H -0.63 2.18 -1.35; H 1.15 1.97 -1.35; C -1.77 2.03 1.97; H -2.55 2.09 2.75; H -2.09 2.64 1.12; H -0.83 2.43 2.37; C -1.57 0.60 1.56; C -0.74 -0.34 2.19; H -0.08 -0.12 3.03; C -0.84 -1.61 1.49; H -0.31 -2.52 1.76; C -1.72 -1.44 0.41; H -1.99 -2.20 -0.33; C -2.10 -0.04 0.37; H -2.83 0.40 -0.32; Cl 1.90 1.66 2.20; H 1.70 0.45 0.78"}, {"imaginary_mode_cm-1": "81i", "enthalpy_over_the_free_reactants_at_298_K_kJ_mol": {"ωB97M-V": 104.5, "PBE0-D3(BJ)": 104.2, "r²SCAN-D4": 97.3, "range": "7.2 kJ/mol, 7% of their mean size", "signs": "agree"}, "of_which_zero_point_kJ_mol": 12.3, "entropy_at_298_K_J_mol_K": -149.2, "parting": ["Pt–C 2.56 Å, order 0.33", "H–Cl 2.30 Å, order 0.13"], "forming": ["Pt–Cl 3.23 Å, order 0.27", "H–C 1.14 Å, order 0.75"], "other_bonds_between_the_two": ["Pt–H 1.96 Å, order 0.17"], "charge_on_the_first_reactants_atoms_e": 0.58, "structure_Å": "Pt 0.00 0.00 0.00; C -2.03 0.28 0.10; H -2.55 -0.62 -0.24; H -2.35 0.50 1.13; H -2.29 1.13 -0.55; C 0.01 2.29 1.15; H -0.83 2.22 1.85; H -0.32 2.61 0.16; H 0.77 2.99 1.51; C -0.30 -1.04 1.74; H -0.68 -0.35 2.52; H -1.01 -1.86 1.59; H 0.69 -1.39 2.04; C 2.12 -2.63 -0.12; H 2.68 -2.14 0.70; H 1.37 -3.31 0.31; H 2.82 -3.22 -0.73; C 1.48 -1.57 -0.95; C 2.03 -0.34 -1.30; H 2.99 0.03 -0.96; C 1.06 0.42 -2.09; H 1.23 1.42 -2.50; C -0.10 -0.34 -2.24; H -1.00 -0.06 -2.77; C 0.08 -1.53 -1.39; H -0.61 -2.37 -1.35; Cl 2.72 0.40 1.69; H 0.68 1.36 1.23"}], "lowest_complexes_found": [{"what": "an intermediate that of the reacting bonds has only the old Pt–C and the new H–C", "enthalpy_over_the_free_reactants_at_298_K_kJ_mol": {"ωB97M-V": 106.9, "PBE0-D3(BJ)": 105.2, "r²SCAN-D4": 101.1, "range": "5.8 kJ/mol, 6% of their mean size", "signs": "agree"}, "entropy_at_298_K_J_mol_K": -140.0, "parting": ["Pt–C 2.47 Å, order 0.38", "H–Cl 2.29 Å, order 0.16"], "forming": ["Pt–Cl 3.40 Å, order 0.20", "H–C 1.16 Å, order 0.71"], "other_bonds_between_the_two": ["Pt–H 1.91 Å, order 0.19"], "charge_on_the_first_reactants_atoms_e": 0.59}]}], "rates": {"°C": [100, 200, 300, 400], "log10_rate_constant_cm3_per_molecule_and_s": {"ωB97M-V": [-29.4, -26.1, -23.9, -22.3], "PBE0-D3(BJ)": [-28.8, -25.5, -23.4, -21.8], "r²SCAN-D4": [-27.9, -24.8, -22.8, -21.4], "range": [1.5, 1.3, 1.1, 0.9]}, "ωB97M-V_log10_chance_per_collision": [-20.0, -16.7, -14.6, -13.0], "ωB97M-V_limited_at_300_°C_by": "a saddle", "ωB97M-V_tunnelling_factor_at_the_highest_saddle": [1.3, 1.2, 1.1, 1.1]}, "doubts": ["Some of these results are doubtful; see the notes after them."], "notes_on_the_results": {"doubts": ["The singlet saddle didn't converge in PW6B95-D3(BJ).", "A complex didn't converge in PW6B95-D3(BJ)."]}, "run_times": ["search over shapes, conformers and spins, with the learned potential OrbMol-v2 (26 atoms): 144 s on 16 vCPUs (AMD EPYC).", "ωB97X-D3(BJ) relaxations and vibrations, and single points in four functionals, in PySCF, 2 runs (23 to 26 atoms): 2,424 to 3,207 s each on 8 vCPUs (AMD EPYC, Intel Xeon).", "search over shapes, conformers and spins, with the learned potential OrbMol-v2, 3 runs (2 to 23 atoms): 9 to 186 s each on 4 vCPUs (AMD EPYC, Intel Xeon).", "ωB97X-D3(BJ) relaxations and vibrations, and single points in four functionals, in PySCF, 2 runs (2 to 5 atoms): 8 to 15 s each on 4 vCPUs (AMD EPYC).", "search for a reaction's path, with the learned potential OrbMol-v2, 2 runs (28 atoms): 1,217 to 1,247 s each on 16 vCPUs (AMD EPYC).", "ωB97X-D3(BJ) saddle search and vibrations, and single points in four functionals, in PySCF, 2 runs (28 atoms): 3,076 to 6,272 s each on 8 vCPUs (AMD EPYC).", "ωB97X-D3(BJ) relaxation of a complex, its vibrations, and single points in four functionals, in PySCF (28 atoms): 7,764 s on 8 vCPUs (AMD EPYC)."]}